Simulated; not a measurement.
{"material": "Pnnm FeSe₂(001) on P-3m1 GeSb₄Te₇(0001)", "family": "junctions of semiconductors and insulators", "design": {"substrate": "GeSb4Te7", "film": "FeSe2", "fit": 1}, "method": "Our DFT code. r²SCAN+rVV10 with PAW at 480 eV and a dipole correction, on two stoichiometric slabs that meet at one interface, in vacuum. A metal's slab is about 12 Å thick, and another's about 18 to 22 Å, or less in the densest crystals. The learned potential PET-MAD, with D3, thins the strained film, relaxes each slab's far face, and searches the placings of a few stored endings. It moves a magnetic metal, and some other magnets, only as a whole, and those thin as a usual metal does. For up to three pairs of endings, DFT then relaxes up to 6 Å on each side of the interface, with the rest of the film rigid, and the same atoms of each slab alone. The values are those of the pair with the highest work of separation less the cost of its two cuts, which is the potential's less what the bare slabs gain in DFT. Band edges are the unstrained bulk crystals' in HSE06, plus spin–orbit shifts from r²SCAN in VASP where an element is as heavy as Cu (in a magnet, only with Se, Br, Te or I). They are lined up by the atoms' potentials in each slab's middle, and followed to the interface along any field there. Where a metal's carriers enter r²SCAN's own bands, they are read just behind the relaxed atoms. The crystals were relaxed once beforehand in VASP's r²SCAN+rVV10, and PET-MAD ranked their faces.", "check_against_measurements": {"summary": "The valence offsets were compared with published measurements on 103 pairs, whatever face was measured, and the conduction offsets on 40, many of them derived from measured gaps. They were 0.91 and 0.93 eV off (root mean square). Half of the valence offsets were within 0.38 eV, but 19 missed by over 1 eV, and the worst by 3.9 eV. Sorted afterwards, those with a face that is said to be made neutral by a partly filled plane, or with a warning of a field, did no better than predicting no change, and those with a gap of over 6 eV were about 1.2 eV off. The work and the dipole are unchecked. About a fifth of the library was added after this comparison: most of its magnets, ordered alloys and semimetals, every crystal of over 24 atoms, and those with Pr, Nd or a noble gas.", "properties": {"valence offset": {"bar": "missed, with a mean error in a change of 0.92 eV, against a bar of 0.35 and 1.76 for predicting no change", "least_change_taken_as_resolved": "0.95 eV"}, "conduction offset": {"bar": "missed, with a mean error in a change of 0.70 eV, against a bar of 0.35 and 1.42 for predicting no change", "least_change_taken_as_resolved": "0.95 eV"}}}, "no_result": "The band edges of bulk GeSb₄Te₇ couldn't be calculated, so no DFT was run on the interface. The electrons did not reach self-consistency.", "run_times": ["r²SCAN+rVV10 potentials and edges of a bulk crystal in our DFT code, 2 runs (6 to 12 atoms): 6 to 17 s each on 16 vCPUs (AMD EPYC).", "HSE06 band edges of a bulk crystal in our DFT code, 2 runs (6 to 12 atoms): 12 to 36 s each on 16 vCPUs (AMD EPYC).", "structure search with the learned potential PET-MAD and D3 (240 atoms): 393 s on 16 vCPUs (AMD EPYC)."]}